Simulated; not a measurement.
{"material": "C2/c LiTa₃O₈(010) on P6₃mc AlN(10-10)", "family": "junctions of semiconductors and insulators", "design": {"substrate": "AlN", "film": "LiTa3O8", "fit": 1}, "method": "One abrupt interface between two stoichiometric slabs in vacuum, at 0 K, with the film strained to the substrate. Indices are on the axes of each space group's standard setting. Each crystal was relaxed beforehand in r²SCAN+rVV10 in VASP. The learned potential PET-MAD ranked its faces and endings, and with D3 chose the arrangement, and but for magnetic metals and some other magnets set the film's thinning and inner displacements and each slab's far face, which DFT holds as they are. r²SCAN+rVV10 in our DFT code (PAW, 480 eV, dipole correction) relaxed up to 6 Å on each side of the interface, and the same atoms of each slab alone, for up to three pairs of endings. The values are those of the pair with the highest work of separation less the cost of its two cuts, which is the potential's less what the bare slabs gain in DFT. Band edges are those of the unstrained bulk crystals in HSE06, plus any spin–orbit shift from r²SCAN in VASP, lined up by the atoms' potentials in each slab's middle, and followed to the interface along any field there.", "check_against_measurements": {"summary": "The valence offsets were compared with published measurements on 103 pairs, whatever face was measured, and the conduction offsets on 40, many of them derived from measured gaps. They were 0.91 and 0.93 eV off (root mean square). Half of the valence offsets were within 0.38 eV, but 19 missed by over 1 eV, and the worst by 3.9 eV. Sorted afterwards, those with a face that is said to be made neutral by a partly filled plane, or with a warning of a field, did no better than predicting no change, and those with a gap of over 6 eV were about 1.2 eV off. The work and the dipole are unchecked. About a fifth of the library was added after this comparison: most of its magnets, ordered alloys and semimetals, every crystal of over 24 atoms, and those with Pr, Nd or a noble gas.", "properties": {"valence offset": {"bar": "missed, with a mean error in a change of 0.92 eV, against a bar of 0.35 and 1.76 for predicting no change", "least_change_taken_as_resolved": "0.95 eV"}, "conduction offset": {"bar": "missed, with a mean error in a change of 0.70 eV, against a bar of 0.35 and 1.42 for predicting no change", "least_change_taken_as_resolved": "0.95 eV"}}}, "warnings": ["Nothing tests how far the two crystals would react in time, or whether this interface could be grown. Other faces, endings or oxygen contents can give very different values."], "caution": "Some of these results are doubtful; see the notes after them.", "substrate": {"formula": "AlN", "space_group": "P6_3mc", "lattice_lengths_A": [3.102, 3.102, 4.972], "face": "(10-10)", "cells_in_the_ending": 1, "outer_planes_before_relaxing": "AlN, AlN at 0.9 Å, AlN at 2.7 Å", "on_the_relaxed_bare_face": "each element's outermost atom lies at a depth of 0.0 Å for N and 0.2 Å for Al", "hse06_gap_eV": 5.64, "r2scan_rvv10_gap_without_spin_orbit_coupling_eV": 4.88, "spin_orbit_coupling_included": false, "bare_ionisation_energy_eV": 6.85, "bare_electron_affinity_eV": 1.21}, "film": {"formula": "LiTa3O8", "space_group": "C2/c", "lattice_lengths_A": [9.385, 11.5, 5.027], "face": "(010)", "cells_in_the_ending": 1, "outer_planes_before_relaxing": "O₄, LiTa at 0.4 Å, Ta₂O₂ at 1.4 Å, O₂ at 1.7 Å", "on_the_relaxed_bare_face": "each element's outermost atom lies at a depth of 0.0 Å for O, 0.4 Å for Li and 0.8 Å for Ta", "note": "The lattice lengths are the unstrained crystal's, and the bare levels the strained film's.", "hse06_gap_eV": 4.91, "r2scan_rvv10_gap_without_spin_orbit_coupling_eV": 3.9, "spin_orbit_coupling_included": true, "bare_ionisation_energy_eV": 8.78, "bare_electron_affinity_eV": 3.88}, "fit": "1 cell of LiTa₃O₈(010) on 3 of AlN(10-10), with [001] along [0001], in 46.3 Å² and 180 atoms; the film is strained by −0.3% and −1.6% in the plane and +0.8% along its normal", "values": {"valence_offset_eV": -2.26, "conduction_offset_eV": -3.0, "work_of_separation_J_per_m2": 2.58, "shortest_distance_across_A": 1.83, "interface_dipole_eV": -0.33, "alignment": "staggered (type II), with the lower conduction edge in LiTa₃O₈ and the higher valence edge in AlN"}, "standard_errors": {}, "definitions": {"valence_offset_eV": "The film's valence edge less the substrate's.", "conduction_offset_eV": "The film's conduction edge less the substrate's.", "work_of_separation_J_per_m2": "The energy to part the interface into two relaxed slabs, with the film still strained.", "shortest_distance_across_A": "The shortest distance between an atom of the substrate and one of the film.", "interface_dipole_eV": "How far joining raises the film's levels against the substrate's, from where a common vacuum level puts them."}, "search": ["the learned potential PET-MAD, with D3's dispersion, relaxed 32 placings, and has a work of separation of 2.65 J/m² for this one", "AlN ends, before relaxing and in one cell of its face, in AlN, AlN at 0.9 Å, AlN at 2.7 Å", "LiTa₃O₈ ends, before relaxing and in one cell of its face, in O₄, LiTa at 0.4 Å, Ta₂O₂ at 1.4 Å, O₂ at 1.7 Å"], "other_endings": [], "bonding": "shortest distance across 1.83 Å (O–Al, the film's atom first); contacts within 1.17 times their covalent radii and 0.7 Å of both atoms' shortest: O–Al 6.5 per nm² at 1.83–1.91 Å, Ta–N 2.2 per nm² at 2.00 Å, Li–N 2.2 per nm² at 2.11 Å, Li–Al 2.2 per nm² at 2.80 Å", "structure": {"cell_A": [[0.0, 4.972, 0.0], [-9.305, 0.0, 0.0], [0.0, 0.0, 53.76]], "symbols": "Al N Al N Al N Al N Al N Al N Al N Al N Al N Al N Al N Al N Al N Al N Al N Al N Al N Al N Al N Al N Al N Al N Al N Al N Al N Al N Al N Al N Al N Al N Al N Al N Al N Al N Al N Al N Al N Al N Al N Al N Al N Al N O O O O Ta Li Ta Ta O O O O O O O O Ta Ta Li Ta O O O O O O O O Ta Li Ta Ta O O O O O O O O Ta Ta Li Ta O O O O O O O O Ta Li Ta Ta O O O O O O O O Ta Ta Li Ta O O O O O O O O Ta Li Ta Ta O O O O O O O O Ta Ta Li Ta O O O O", "substrate_atoms": 84, "positions_from_the_learned_potential_A": [[-3.1, 4.84, 6.8], [-3.1, 3.09, 6.6], [-4.65, 2.5, 7.37], [-4.65, 0.6, 7.43], [-4.65, 4.95, 9.28], [-4.65, 3.06, 9.24], [-6.2, 2.49, 10.12], [-6.2, 0.59, 10.13], [-3.1, 4.96, 11.92], [-3.1, 3.07, 11.92], [-4.65, 2.48, 12.82], [-4.65, 0.58, 12.82], [-4.65, 4.96, 14.61], [-4.65, 3.07, 14.61], [-6.2, 2.48, 15.5], [-6.2, 0.58, 15.5], [-3.1, 4.96, 17.29], [-3.1, 3.07, 17.29], [-4.65, 2.48, 18.19], [-4.65, 0.58, 18.19], [-4.66, 0.0, 19.99], [-4.67, 3.08, 19.96], [-6.2, 2.49, 20.87], [-6.22, 0.59, 20.91], [-3.11, 0.04, 22.64], [-3.11, 3.13, 22.57], [-4.61, 2.54, 23.48], [-4.61, 0.72, 23.51], [-0.0, 4.84, 6.8], [-0.0, 3.09, 6.6], [-1.55, 2.5, 7.37], [-1.55, 0.6, 7.43], [-1.55, 4.95, 9.28], [-1.55, 3.06, 9.24], [-3.1, 2.49, 10.12], [-3.1, 0.59, 10.13], [-0.0, 4.96, 11.92], [-0.0, 3.07, 11.92], [-1.55, 2.48, 12.82], [-1.55, 0.58, 12.82], [-1.55, 4.96, 14.61], [-1.55, 3.07, 14.61], [-3.1, 2.48, 15.5], [-3.1, 0.58, 15.5], [-0.0, 4.96, 17.29], [-0.0, 3.07, 17.29], [-1.55, 2.48, 18.19], [-1.55, 0.58, 18.19], [-1.54, 4.97, 19.99], [-1.53, 3.07, 19.98], [-3.11, 2.48, 20.83], [-3.11, 0.6, 20.81], [-0.06, 4.92, 22.67], [-9.27, 3.03, 22.72], [-1.63, 2.38, 23.44], [-1.56, 0.58, 23.41], [-6.21, 4.84, 6.8], [-6.2, 3.09, 6.6], [-7.75, 2.5, 7.37], [-7.76, 0.6, 7.43], [-7.76, 4.95, 9.28], [-7.76, 3.06, 9.24], [-0.0, 2.49, 10.12], [-0.0, 0.59, 10.13], [-6.2, 4.96, 11.92], [-6.2, 3.07, 11.92], [-7.75, 2.48, 12.82], [-7.75, 0.58, 12.82], [-7.75, 4.96, 14.61], [-7.75, 3.07, 14.61], [-9.3, 2.48, 15.5], [-9.3, 0.58, 15.5], [-6.2, 4.96, 17.29], [-6.2, 3.07, 17.29], [-7.75, 2.48, 18.19], [-7.75, 0.58, 18.19], [-7.74, 4.96, 19.99], [-7.75, 3.06, 19.98], [-9.29, 2.46, 20.89], [-9.28, 0.56, 20.87], [-6.13, 0.04, 22.74], [-6.21, 3.12, 22.66], [-7.69, 2.48, 23.53], [-7.8, 0.55, 23.66], [-6.96, 4.76, 47.16], [-0.06, 1.34, 47.16], [-4.61, 1.73, 47.09], [-2.41, 4.37, 47.09], [-3.51, 3.05, 46.36], [-8.16, 3.05, 46.74], [-6.01, 0.67, 45.98], [-1.01, 0.46, 45.97], [-4.75, 4.1, 45.48], [-2.26, 2.01, 45.48], [-6.85, 2.3, 45.48], [-0.16, 3.81, 45.48], [-0.16, 1.34, 44.33], [-6.85, 4.77, 44.33], [-2.33, 4.52, 44.2], [-4.67, 1.59, 44.21], [-1.01, 2.96, 43.87], [-6.0, 3.14, 43.87], [-8.16, 0.57, 43.06], [-3.5, 0.57, 42.99], [-2.36, 2.14, 42.77], [-4.65, 3.97, 42.77], [-9.22, 3.8, 42.62], [-7.09, 2.3, 42.62], [-2.42, 4.79, 41.41], [-4.59, 1.32, 41.41], [-9.25, 1.43, 41.2], [-7.06, 4.67, 41.2], [-8.16, 3.05, 41.08], [-3.51, 3.05, 40.97], [-1.29, 0.56, 40.13], [-5.72, 0.57, 40.13], [-0.09, 3.9, 39.83], [-6.92, 2.21, 39.83], [-2.18, 2.17, 39.69], [-4.82, 3.93, 39.7], [-4.82, 1.45, 38.54], [-2.18, 4.66, 38.54], [-6.92, 4.7, 38.41], [-0.09, 1.41, 38.41], [-5.72, 3.05, 38.11], [-1.29, 3.05, 38.11], [-3.51, 0.57, 37.27], [-8.16, 0.57, 37.16], [-7.06, 2.18, 37.04], [-9.25, 3.92, 37.04], [-4.59, 3.8, 36.83], [-2.42, 2.3, 36.82], [-7.07, 4.79, 35.62], [-9.24, 1.32, 35.62], [-4.6, 1.43, 35.4], [-2.41, 4.67, 35.4], [-3.5, 3.05, 35.28], [-8.16, 3.05, 35.18], [-5.94, 0.56, 34.33], [-1.07, 0.57, 34.33], [-4.74, 3.9, 34.03], [-2.27, 2.21, 34.03], [-6.84, 2.17, 33.9], [-0.17, 3.93, 33.9], [-0.17, 1.45, 32.75], [-6.84, 4.66, 32.75], [-2.26, 4.7, 32.61], [-4.74, 1.41, 32.61], [-1.07, 3.05, 32.31], [-5.94, 3.05, 32.31], [-8.16, 0.57, 31.47], [-3.5, 0.57, 31.36], [-2.41, 2.18, 31.24], [-4.6, 3.92, 31.24], [-9.24, 3.8, 31.03], [-7.07, 2.3, 31.03], [-2.43, 4.77, 29.81], [-4.58, 1.32, 29.79], [-9.26, 1.44, 29.61], [-7.04, 4.65, 29.58], [-8.17, 3.04, 29.5], [-3.52, 3.06, 29.44], [-1.32, 0.58, 28.55], [-5.71, 0.56, 28.54], [-0.08, 3.95, 28.27], [-6.94, 2.16, 28.21], [-2.22, 2.21, 28.15], [-4.83, 3.9, 28.05], [-4.85, 1.36, 26.91], [-2.23, 4.74, 26.99], [-6.86, 4.72, 26.73], [-0.12, 1.46, 26.77], [-5.72, 2.98, 26.53], [-1.34, 3.11, 26.6], [-3.73, 0.37, 25.38], [-8.19, 0.51, 25.64], [-7.21, 2.36, 25.36], [-9.26, 3.96, 25.54], [-4.7, 3.41, 25.1], [-2.23, 2.55, 25.14]], "relaxed_positions_A": [[-3.1, 4.84, 6.8], [-3.1, 3.09, 6.6], [-4.65, 2.5, 7.37], [-4.65, 0.6, 7.43], [-4.65, 4.95, 9.28], [-4.65, 3.06, 9.24], [-6.2, 2.49, 10.12], [-6.2, 0.59, 10.13], [-3.1, 4.96, 11.92], [-3.1, 3.07, 11.92], [-4.65, 2.48, 12.82], [-4.65, 0.58, 12.82], [-4.65, 4.96, 14.61], [-4.65, 3.07, 14.61], [-6.2, 2.48, 15.5], [-6.2, 0.58, 15.5], [-3.1, 4.96, 17.29], [-3.1, 3.07, 17.29], [-4.65, 2.48, 18.19], [-4.65, 0.58, 18.19], [-4.66, 0.01, 19.98], [-4.67, 3.08, 19.97], [-6.2, 2.49, 20.87], [-6.22, 0.59, 20.92], [-3.11, 0.03, 22.66], [-3.11, 3.12, 22.58], [-4.61, 2.52, 23.48], [-4.62, 0.7, 23.54], [-0.0, 4.84, 6.8], [-0.0, 3.09, 6.6], [-1.55, 2.5, 7.37], [-1.55, 0.6, 7.43], [-1.55, 4.95, 9.28], [-1.55, 3.06, 9.24], [-3.1, 2.49, 10.12], [-3.1, 0.59, 10.13], [0.0, 4.96, 11.92], [0.0, 3.07, 11.92], [-1.55, 2.48, 12.82], [-1.55, 0.58, 12.82], [-1.55, 4.96, 14.61], [-1.55, 3.07, 14.61], [-3.1, 2.48, 15.5], [-3.1, 0.58, 15.5], [0.0, 4.96, 17.29], [0.0, 3.07, 17.29], [-1.55, 2.48, 18.19], [-1.55, 0.58, 18.19], [-1.55, 4.97, 19.98], [-1.53, 3.06, 19.98], [-3.11, 2.48, 20.83], [-3.11, 0.6, 20.83], [-0.07, 4.91, 22.68], [-9.28, 3.02, 22.74], [-1.63, 2.37, 23.45], [-1.56, 0.56, 23.47], [-6.21, 4.84, 6.8], [-6.2, 3.09, 6.6], [-7.75, 2.5, 7.37], [-7.76, 0.6, 7.43], [-7.76, 4.95, 9.28], [-7.76, 3.06, 9.24], [-0.0, 2.49, 10.12], [-0.0, 0.59, 10.13], [-6.2, 4.96, 11.92], [-6.2, 3.07, 11.92], [-7.75, 2.48, 12.82], [-7.75, 0.58, 12.82], [-7.75, 4.96, 14.61], [-7.75, 3.07, 14.61], [-9.3, 2.48, 15.5], [-9.3, 0.58, 15.5], [-6.2, 4.96, 17.29], [-6.2, 3.07, 17.29], [-7.75, 2.48, 18.19], [-7.75, 0.58, 18.19], [-7.75, 4.96, 19.99], [-7.76, 3.06, 19.99], [-9.3, 2.45, 20.89], [-9.28, 0.56, 20.89], [-6.13, 0.04, 22.74], [-6.21, 3.12, 22.68], [-7.69, 2.47, 23.54], [-7.81, 0.54, 23.67], [-6.96, 4.76, 47.18], [-0.06, 1.34, 47.18], [-4.61, 1.73, 47.12], [-2.41, 4.37, 47.12], [-3.51, 3.05, 46.39], [-8.16, 3.05, 46.76], [-6.01, 0.67, 46.0], [-1.01, 0.46, 46.0], [-4.75, 4.1, 45.5], [-2.26, 2.01, 45.5], [-6.86, 2.3, 45.5], [-0.16, 3.81, 45.51], [-0.17, 1.34, 44.36], [-6.85, 4.77, 44.35], [-2.34, 4.52, 44.23], [-4.67, 1.59, 44.23], [-1.01, 2.96, 43.89], [-6.01, 3.14, 43.89], [-8.16, 0.57, 43.09], [-3.51, 0.57, 43.01], [-2.36, 2.14, 42.79], [-4.66, 3.97, 42.8], [-9.22, 3.8, 42.65], [-7.1, 2.3, 42.65], [-2.42, 4.79, 41.44], [-4.59, 1.32, 41.44], [-9.26, 1.43, 41.22], [-7.06, 4.67, 41.22], [-8.16, 3.05, 41.11], [-3.51, 3.05, 41.0], [-1.29, 0.56, 40.16], [-5.72, 0.57, 40.15], [-0.09, 3.9, 39.85], [-6.92, 2.21, 39.85], [-2.19, 2.17, 39.72], [-4.83, 3.93, 39.72], [-4.83, 1.45, 38.57], [-2.19, 4.66, 38.57], [-6.92, 4.7, 38.43], [-0.09, 1.41, 38.44], [-5.72, 3.05, 38.13], [-1.29, 3.05, 38.13], [-3.51, 0.57, 37.29], [-8.16, 0.57, 37.18], [-7.06, 2.18, 37.06], [-9.26, 3.92, 37.07], [-4.59, 3.8, 36.85], [-2.42, 2.3, 36.85], [-7.08, 4.79, 35.64], [-9.24, 1.32, 35.64], [-4.6, 1.43, 35.43], [-2.41, 4.67, 35.42], [-3.51, 3.05, 35.31], [-8.16, 3.05, 35.2], [-5.95, 0.56, 34.36], [-1.07, 0.57, 34.36], [-4.75, 3.9, 34.06], [-2.27, 2.21, 34.06], [-6.84, 2.17, 33.92], [-0.18, 3.93, 33.92], [-0.17, 1.45, 32.77], [-6.84, 4.66, 32.77], [-2.27, 4.7, 32.64], [-4.75, 1.41, 32.64], [-1.07, 3.05, 32.34], [-5.95, 3.05, 32.34], [-8.16, 0.57, 31.5], [-3.51, 0.57, 31.39], [-2.41, 2.18, 31.27], [-4.61, 3.92, 31.27], [-9.24, 3.8, 31.06], [-7.07, 2.3, 31.05], [-2.43, 4.78, 29.85], [-4.59, 1.31, 29.83], [-9.26, 1.44, 29.63], [-7.04, 4.64, 29.6], [-8.17, 3.04, 29.5], [-3.53, 3.06, 29.43], [-1.32, 0.58, 28.57], [-5.71, 0.55, 28.55], [-0.08, 3.94, 28.3], [-6.95, 2.16, 28.24], [-2.22, 2.21, 28.17], [-4.84, 3.9, 28.08], [-4.84, 1.37, 26.94], [-2.23, 4.73, 27.01], [-6.86, 4.73, 26.74], [-0.13, 1.44, 26.79], [-5.72, 2.99, 26.53], [-1.34, 3.1, 26.61], [-3.63, 0.41, 25.38], [-8.19, 0.5, 25.64], [-7.21, 2.35, 25.38], [-9.25, 3.94, 25.58], [-4.69, 3.41, 25.11], [-2.24, 2.53, 25.17]], "largest_force_eV_per_A": 0.016}, "notes_on_the_results": {"warnings": ["The crystals have begun to react or mix, and the values include that. These atoms have lost at least half of their shortest bonds to their own crystal, and are bonded to the other: 1 O of LiTa₃O₈ (from Li to Al)."]}, "run_times": ["structure search with the learned potential PET-MAD and D3 (180 atoms): 479 s on 16 vCPUs (AMD EPYC).", "r²SCAN+rVV10 potentials and edges of a bulk crystal in our DFT code, 2 runs (4 to 24 atoms): 4 to 10 s each on 16 vCPUs (AMD EPYC).", "HSE06 band edges of a bulk crystal in our DFT code (4 atoms): 8 s on 16 vCPUs (Intel Xeon).", "HSE06 band edges of a bulk crystal in our DFT code (24 atoms): 12 s on 60 vCPUs (AMD EPYC).", "r²SCAN+rVV10 relaxation of a slab in our DFT code, 3 runs (84 to 180 atoms): 53 to 493 s each on 16 vCPUs (AMD EPYC, Intel Xeon).", "r²SCAN+rVV10 single point of a slab in our DFT code, 3 runs (84 to 180 atoms): 36 to 104 s each on 16 vCPUs (AMD EPYC, Intel Xeon)."]}